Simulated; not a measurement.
{"material": "LiPdIn2", "structure_type": "space group Fm-3m", "space_group": "Fm-3m (225)", "method": "Plane-wave PAW DFT, on a perfect, fully ordered crystal. r²SCAN, PBEsol and RPBE each relaxed it at 0 K within its space group, and searched its primitive cell for a lower electronic or magnetic state. Each keeps its own lattice. The main method is r²SCAN, whose lattice and moments any further method takes, with no such search. Spin–orbit coupling is left out unless it's named. The values are thermal means at 295 K over the interpolated bands' Fermi surface, of both spins. ρλ is the resistivity times the mean free path if every state has the same path, and at equal specularity and reflection a lower one usually means that walls and grain boundaries cost less. Its mean is that of the mean conductivity. The ballistic conductance is per area of the named plane. Sheets are counted in the double-zone scheme where the space group sticks bands together. These values have no lab check of their own.", "conventional_cell_by_method": {"r²SCAN": {"a_A": 6.5544}, "PBEsol": {"a_A": 6.5133}, "RPBE": {"a_A": 6.7217}}, "primitive_cell_in_r²SCAN": {"vectors_A": [[0.0, 3.2772, 3.2772], [3.2772, 0.0, 3.2772], [3.2772, 3.2772, 0.0]], "fractional_sites": [["Li", 0.0, 0.0, 0.0], ["Pd", 0.5, 0.5, 0.5], ["In", 0.25, 0.25, 0.25], ["In", 0.75, 0.75, 0.75]]}, "by_method": {"r²SCAN": {"rho_lambda_1e-16_ohm_m2": 12.1, "ballistic_conductance_1e15_S_m2": {"(001)": 0.604, "(110)": 0.614, "(111)": 0.64, "mean over all planes": 0.62}, "area_of_both_spins_per_A2": 25.3, "mean_speed_1e5_m_s": 12.2, "states_per_eV_and_atom": 0.253}, "PBEsol": {"rho_lambda_1e-16_ohm_m2": 12.1, "ballistic_conductance_1e15_S_m2": {"(001)": 0.604, "(110)": 0.617, "(111)": 0.641, "mean over all planes": 0.622}, "area_of_both_spins_per_A2": 25.3, "mean_speed_1e5_m_s": 11.6, "states_per_eV_and_atom": 0.282}, "RPBE": {"rho_lambda_1e-16_ohm_m2": 11.7, "ballistic_conductance_1e15_S_m2": {"(001)": 0.621, "(110)": 0.638, "(111)": 0.659, "mean over all planes": 0.64}, "area_of_both_spins_per_A2": 26.1, "mean_speed_1e5_m_s": 11.2, "states_per_eV_and_atom": 0.289}, "r²SCAN with spin–orbit coupling": {"rho_lambda_1e-16_ohm_m2": 12.3, "ballistic_conductance_1e15_S_m2": {"(001)": 0.594, "(110)": 0.604, "(111)": 0.63, "mean over all planes": 0.61}, "area_of_both_spins_per_A2": 24.9, "mean_speed_1e5_m_s": 12.1, "states_per_eV_and_atom": 0.249}, "LAK": {"rho_lambda_1e-16_ohm_m2": 12.5, "ballistic_conductance_1e15_S_m2": {"(001)": 0.579, "(110)": 0.59, "(111)": 0.62, "mean over all planes": 0.599}, "area_of_both_spins_per_A2": 24.4, "mean_speed_1e5_m_s": 13.0, "states_per_eV_and_atom": 0.208}, "TASK": {"rho_lambda_1e-16_ohm_m2": 11.6, "ballistic_conductance_1e15_S_m2": {"(001)": 0.631, "(110)": 0.642, "(111)": 0.667, "mean over all planes": 0.648}, "area_of_both_spins_per_A2": 26.4, "mean_speed_1e5_m_s": 12.8, "states_per_eV_and_atom": 0.254}, "HSE06": {"rho_lambda_1e-16_ohm_m2": 12.3, "ballistic_conductance_1e15_S_m2": {"(001)": 0.589, "(110)": 0.601, "(111)": 0.628, "mean over all planes": 0.607}, "area_of_both_spins_per_A2": 24.8, "mean_speed_1e5_m_s": 13.8, "states_per_eV_and_atom": 0.209}}, "mean_rho_lambda": {"range_across_methods_as_percent_of_their_mean": 7.8, "over_copper's_in_the_same_functional": {"r²SCAN": 1.84, "PBEsol": 1.85, "RPBE": 1.69, "r²SCAN with spin–orbit coupling": 1.87, "LAK": 1.9, "TASK": 1.76, "HSE06": 1.88}}, "sheets_in_r²SCAN_at_0_K_with_at_least_1_percent_of_the_area": [{"copies": 1, "form": "open", "percent_of_the_area": 52.0, "mean_speed_1e5_m_s": 12.3}, {"copies": 1, "form": "open", "percent_of_the_area": 39.0, "mean_speed_1e5_m_s": 13.7}, {"copies": 1, "form": "closed, around holes", "percent_of_the_area": 6.4, "mean_speed_1e5_m_s": 6.86}, {"copies": 3, "form": "closed, around electrons", "percent_of_the_area": 3.0, "mean_speed_1e5_m_s": 1.99}], "percent_of_the_projected_states_within_0.1_eV_of_the_Fermi_level_in_r²SCAN": {"Li s": 1, "Li p": 1, "Pd s": 2, "Pd p": 2, "Pd d": 19, "In s": 18, "In p": 56, "In d": 1}, "run_times": ["r²SCAN relaxation of the crystal, with a search for lower electronic states, in the DFT code (4 atoms): 37 s on 32 vCPUs (Intel Xeon).", "PBEsol relaxation of the crystal, with a search for lower electronic states, in the DFT code (4 atoms): 47 s on 32 vCPUs (AMD EPYC).", "RPBE relaxation of the crystal, with a search for lower electronic states, in the DFT code (4 atoms): 17 s on 32 vCPUs (AMD EPYC).", "r²SCAN Fermi surface, in the DFT code (4 atoms): 7 s on 16 vCPUs (AMD EPYC).", "PBEsol Fermi surface, in the DFT code (4 atoms): 15 s on 16 vCPUs (Intel Xeon).", "RPBE Fermi surface, in the DFT code (4 atoms): 5 s on 16 vCPUs (AMD EPYC 9755).", "r²SCAN with spin–orbit coupling Fermi surface, in the DFT code (4 atoms): 15 s on 16 vCPUs (Intel Xeon 6975P-C).", "LAK Fermi surface, in the DFT code (4 atoms): 9 s on 16 vCPUs (AMD EPYC).", "TASK Fermi surface, in the DFT code (4 atoms): 6 s on 16 vCPUs (AMD EPYC 9755).", "HSE06 Fermi surface, in the DFT code (4 atoms): 13 s on 16 vCPUs (AMD EPYC)."]}